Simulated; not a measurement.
{"formula": "Lu5Ge3O", "space_group": "I4/mcm", "property": "magnetic ground state among collinear orders", "method": {"name": "r²SCAN", "program": "dft", "known_error": "On metals with no moment on V to Ni or in an f shell in our tests, it told rightly whether a magnet has a net moment or is an antiferromagnet in 4 of 7, gave moments to 7 of 18 that have no magnetic order, and made weak magnets' moments several times too large. Its competing phases and elements may have used any of our builds. Put on one zero, their energies agreed within 0.13 meV per atom in nine of ten, but about one magnetic run in fifty ended in another state."}, "notes": ["The moments are spins alone, and a site's is that within a sphere whose radius is about 0.4 of its atom's shortest bond.", "A label such as Lu1 counts that element's sites, in the structure's order.", "The polarisation is averaged over about 0.1 eV."], "caution": "Some of these results are doubtful; see the notes after them.", "structure": {"cell": {"a": 7.613, "c": 13.002}, "sites": [["Lu", "4c", 0, 0, 0], ["Lu", "16l", 0.1538, 0.6538, 0.1442], ["Ge", "4a", 0, 0, 0.25], ["Ge", "8h", 0.3531, 0.8531, 0], ["O", "4b", 0, 0.5, 0.25]], "relaxed_in": "r²SCAN", "starting_structure": "a guess, made by putting other elements into a known structure and scaling its cell"}, "values": {"magnetic_order": "ferromagnetic", "kind_of_order_is_decided_in_this_method": true, "net_moment_μB_per_formula_unit": 1.01, "magnetisation_T": 0.062, "site_moments_μB": {"Lu1": 0.06, "Lu2": 0.04, "Ge1": -0.05}, "spin_polarisation_at_fermi_level_percent": 79, "list_of_orders": [{"order": "parallel spins", "energy_meV_per_magnetic_atom": 0}, {"order": "no moments", "energy_meV_per_magnetic_atom": 10.5}]}, "ground_state": {"method": "r²SCAN", "program": "dft", "energy_above_hull_meV_per_atom": 33}, "notes_on_the_results": {"notes": ["By their coarse meshes of k-points, the list's energies can be several meV off.", "The crystal lies 33 meV per atom above another structure of this formula, one built by analogy with a form of La₅Ge₃O, in space group P6_3/mcm.", "DFT often gives a metal weak moments that the real one lacks, so this one's may not be real.", "This is the lowest state found from seven collinear starts. The list's distances and energies, per Lu, are from rougher runs with fewer k-points, on the structure relaxed from parallel spins. With the two compared states relaxed and with the full k-points, the best other state lies 10.4 meV per Lu higher. Most of the moment lies outside the spheres of the atoms that count as magnetic, so these energies aren't couplings between those atoms' spins."]}}